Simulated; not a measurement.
{"material": "P6₃/mmc Sm(0001) on C2/c ZnSiO₃(110)", "family": "metals on semiconductors and insulators", "design": {"substrate": "ZnSiO3", "film": "Sm", "fit": 1}, "method": "One abrupt interface between two stoichiometric slabs in vacuum, at 0 K, with the film strained to the substrate. Indices are on the axes of each space group's standard setting. Each crystal was relaxed beforehand in r²SCAN+rVV10 in VASP. The learned potential PET-MAD ranked its faces and endings, and with D3 chose the arrangement, and but for magnetic metals and some other magnets set the film's thinning and inner displacements and each slab's far face, which DFT holds as they are. r²SCAN+rVV10 in our DFT code (PAW, 480 eV, dipole correction) relaxed up to 6 Å on each side of the interface, and the same atoms of each slab alone, for up to three pairs of endings. The values are those of the pair with the highest work of separation less the cost of its two cuts, which is the potential's less what the bare slabs gain in DFT. Band edges are those of the unstrained bulk crystals in HSE06, plus any spin–orbit shift from r²SCAN in VASP, lined up by the atoms' potentials in each slab's middle, and followed to the interface along any field there.", "check_against_measurements": {"summary": "The barriers were compared with published measurements on 249 pairs, whatever face was measured and with a pair's two barriers related by its measured gap, and were 0.45 eV off for electrons and 0.53 for holes (root mean square), with the largest misses on wide gaps. Their differences between two substrates under one metal beat predicting none, though for electrons only narrowly without the gaps of over 5 eV, but those between two metals on one substrate didn't: they were 0.44 eV off against 0.38, though 70% of those measured at 0.2 eV or more had the right sign. The works were compared with those of 62 pairs, mostly from liquid drops on ceramics or glass and then raised by 28% (the median by which the solid metals' calculated surface energies exceed their liquids' measured surface tensions), and were 0.76 J/m² too high on average, most of all on nitrides, SiC and diamond, and their differences were worse than predicting none (1.04 against 0.54 J/m²). The dipole is unchecked. Where two metals' barriers were calculated to differ by 0.65 eV or more, the measured difference was typically a third of that, so a ranking of metals is the calculation's, and may not hold in real contacts. The 25 electron barriers that were calculated at 0.6 eV or less, with 1.5 eV or more for holes, were 0.5 eV too low on average. About a fifth of the library was added after this comparison: most of its magnets, ordered alloys and semimetals, every crystal of over 24 atoms, and those with Pr, Nd or a noble gas. Eleven electron barriers with those metals, seven of them Cr's, were then 0.77 eV off, or 0.43 without Cr on BN, which was 2.2 eV too low. Three more were stopped unfinished.", "properties": {"electron barrier": {"bar": "missed, with an error in a change of substrate of 0.63 eV, against a bar of 0.40 and 1.31 for predicting no change", "least_change_taken_as_resolved": "0.65 eV"}, "hole barrier": {"bar": "missed, with an error in a change of substrate of 0.80 eV, against a bar of 0.40 and 1.71 for predicting no change", "least_change_taken_as_resolved": "0.8 eV"}}, "failed": {"a barrier's change between two metals on one substrate": "an error of 0.44 eV, against a bar of 0.40 and 0.38 for predicting no change", "work of separation": "an error in a change of 1.04 J/m², against a bar of 0.45 and 0.54 for predicting no change"}}, "known_limit": "Against measurements of liquid metals on crystals with a gap, this method's works of separation did worse than predicting no change. They are those of ideal, clean faces, and can be many times the measured ones, above all on diamond, SiC and nitrides. Where our DFT code holds a lanthanide's 4f shell in the core, it uses pslibrary's PAW files with an added f projector. That projector was set by agreement with VASP, so a repeat in VASP isn't wholly independent.", "warnings": ["The 4f electrons of Sm are held in the core, as for a trivalent atom, by pslibrary's PAW files with an added f projector that was set by agreement with VASP.", "Nothing tests how far the two crystals would react in time, or whether this interface could be grown. Other faces, endings or oxygen contents can give very different values."], "substrate": {"formula": "ZnSiO3", "space_group": "C2/c", "lattice_lengths_A": [9.714, 9.108, 5.284], "face": "(110)", "cells_in_the_ending": 1, "outer_planes_before_relaxing": "O, ZnO at 0.5 Å, ZnSiO at 1.2 Å, O at 1.9 Å", "on_the_relaxed_bare_face": "each element's outermost atom lies at a depth of 0.0 Å for O, 0.6 Å for Zn and 1.0 Å for Si", "hse06_gap_eV": 5.55, "r2scan_rvv10_gap_without_spin_orbit_coupling_eV": 4.15, "spin_orbit_coupling_included": true, "bare_ionisation_energy_eV": 9.29, "bare_electron_affinity_eV": 3.74}, "film": {"formula": "Sm", "space_group": "P6_3/mmc", "lattice_lengths_A": [3.631, 3.631, 11.685], "face": "(0001)", "cells_in_the_ending": 1, "outer_planes_before_relaxing": "Sm, Sm at 2.9 Å", "note": "The lattice lengths are the unstrained crystal's, and the bare levels the strained film's.", "bare_work_function_eV": 3.37}, "fit": "6 cells of Sm(0001) on 2 of ZnSiO₃(110), with [11-20] along [1-12], in 67.9 Å² and 144 atoms; the film is strained by +2.2% and −3.0% in the plane and +0.3% along its normal", "values": {"electron_barrier_eV": 1.21, "hole_barrier_eV": 4.34, "work_of_separation_J_per_m2": 2.62, "shortest_distance_across_A": 2.34, "interface_dipole_eV": -1.58}, "standard_errors": {}, "definitions": {"electron_barrier_eV": "The substrate's conduction edge less the Fermi level.", "hole_barrier_eV": "The Fermi level less the substrate's valence edge.", "work_of_separation_J_per_m2": "The energy to part the interface into two relaxed slabs, with the film still strained.", "shortest_distance_across_A": "The shortest distance between an atom of the substrate and one of the film.", "interface_dipole_eV": "How far joining raises the film's levels against the substrate's, from where a common vacuum level puts them."}, "search": ["the learned potential PET-MAD, with D3's dispersion, relaxed 32 placings, and has a work of separation of 2.60 J/m² for this one", "ZnSiO₃ ends, before relaxing and in one cell of its face, in O, ZnO at 0.5 Å, ZnSiO at 1.2 Å, O at 1.9 Å", "Sm ends, before relaxing and in one cell of its face, in Sm, Sm at 2.9 Å", "the potential has no spin, and was given Y in place of Sm"], "other_endings": [], "bonding": "shortest distance across 2.34 Å (Sm–O, the film's atom first); contacts within 1.17 times their covalent radii and 0.7 Å of both atoms' shortest: Sm–O 14.7 per nm² at 2.34–2.64 Å, Sm–Zn 11.8 per nm² at 2.92–3.49 Å", "structure": {"cell_A": [[3.541, 6.426, 0.0], [-7.027, 6.426, 0.0], [0.0, 0.0, 43.2]], "symbols": "O Zn O O Si Zn O O O Si Si O O O Zn Si O O Zn O O Zn O O Si Zn O O O Si Si O O O Zn Si O O Zn O O Zn O O Si Zn O O O Si Si O O O Zn Si O O Zn O O Zn O O Si Zn O O O Si Si O O O Zn Si O O Zn O O Zn O O Si Zn O O O Si Si O O O Zn Si O O Zn O O Zn O O Si Zn O O O Si Si O O O Zn Si O O Zn O Sm Sm Sm Sm Sm Sm Sm Sm Sm Sm Sm Sm Sm Sm Sm Sm Sm Sm Sm Sm Sm Sm Sm Sm", "substrate_atoms": 120, "positions_from_the_learned_potential_A": [[0.34, 5.27, 7.05], [-5.6, 6.94, 7.7], [0.41, 2.44, 7.56], [3.28, 6.35, 8.48], [0.43, 4.02, 8.03], [-2.74, 8.15, 8.73], [1.71, 4.19, 9.05], [-4.49, 7.51, 9.26], [-0.94, 3.98, 9.03], [-3.94, 11.44, 9.34], [-4.94, 7.82, 10.78], [0.55, 2.02, 10.76], [-4.05, 11.81, 10.91], [-3.81, 8.9, 11.3], [1.37, 4.83, 11.75], [-0.55, 2.44, 11.91], [-4.92, 6.61, 11.86], [-0.18, 3.92, 12.41], [-1.27, 5.7, 12.62], [-2.24, 7.7, 13.04], [2.35, 5.03, 13.54], [-3.91, 7.04, 13.96], [-4.99, 8.81, 14.17], [-0.29, 6.12, 14.63], [-4.68, 10.3, 14.69], [0.48, 1.47, 14.81], [-3.21, 10.32, 15.41], [-2.83, 7.26, 15.73], [1.17, 4.26, 15.77], [-0.3, 4.98, 15.79], [-3.14, 7.79, 17.22], [-4.6, 8.5, 17.24], [-0.61, 5.51, 17.28], [-0.22, 2.44, 17.6], [-3.91, 11.3, 18.2], [1.25, 2.46, 18.31], [-3.14, 6.64, 18.38], [1.56, 3.95, 18.84], [0.48, 5.73, 19.05], [-5.78, 7.73, 19.47], [-1.19, 5.06, 19.97], [-2.16, 7.07, 20.38], [-3.25, 8.82, 20.61], [1.48, 6.19, 21.08], [-2.97, 10.33, 21.11], [-4.84, 7.94, 21.25], [0.23, 4.04, 21.98], [-6.32, 7.42, 22.38], [-4.16, 10.67, 22.18], [1.46, 5.07, 22.26], [0.48, 1.44, 23.9], [-2.83, 8.48, 23.57], [1.29, 5.69, 23.75], [-5.39, 8.98, 24.32], [-0.02, 5.37, 25.23], [-3.82, 9.07, 24.69], [-6.4, 6.79, 25.15], [-3.4, 10.58, 25.03], [2.4, 5.62, 25.49], [-3.51, 8.35, 26.16], [-4.95, 5.27, 7.05], [-0.32, 6.94, 7.7], [-1.33, 8.87, 7.56], [-2.0, 6.35, 8.48], [-1.31, 10.44, 8.03], [-0.99, 1.72, 8.73], [-3.57, 4.19, 9.05], [0.79, 7.51, 9.26], [-2.69, 10.4, 9.03], [-2.2, 5.01, 9.34], [0.34, 7.82, 10.78], [-1.19, 8.44, 10.76], [-2.31, 5.38, 10.91], [-2.07, 2.47, 11.3], [-3.91, 4.83, 11.75], [-2.3, 8.87, 11.91], [0.37, 6.61, 11.86], [-1.93, 10.35, 12.41], [-3.01, 12.12, 12.62], [-0.5, 1.28, 13.04], [-2.93, 5.03, 13.54], [1.38, 7.04, 13.96], [0.29, 8.81, 14.17], [-5.57, 6.12, 14.63], [-2.94, 3.88, 14.69], [-1.27, 7.89, 14.81], [-1.47, 3.9, 15.41], [2.46, 7.26, 15.73], [-4.11, 4.26, 15.77], [-2.04, 11.4, 15.79], [-1.39, 1.36, 17.22], [0.68, 8.5, 17.24], [-5.89, 5.51, 17.28], [-1.96, 8.87, 17.6], [-2.16, 4.87, 18.2], [-0.49, 8.89, 18.31], [2.14, 6.64, 18.38], [-3.72, 3.95, 18.84], [-4.81, 5.73, 19.05], [-0.5, 7.73, 19.47], [-2.93, 11.49, 19.97], [-0.42, 0.64, 20.38], [-1.41, 2.43, 20.67], [-3.86, 6.16, 21.0], [-1.18, 3.95, 21.16], [0.52, 7.97, 21.16], [-1.5, 10.34, 21.84], [-1.01, 7.28, 22.11], [-2.42, 4.28, 22.17], [-3.87, 5.01, 22.14], [-1.31, 7.88, 23.55], [-1.05, 1.99, 24.12], [-4.14, 5.66, 23.59], [-0.14, 8.95, 23.96], [-5.23, 5.06, 25.18], [-2.33, 2.6, 24.88], [-1.36, 6.82, 24.8], [-1.93, 4.09, 25.36], [-3.01, 5.78, 25.2], [0.72, 8.36, 26.33], [-1.45, 5.08, 36.15], [0.31, 3.96, 33.36], [-1.47, 2.9, 30.51], [0.36, 4.18, 27.84], [-3.2, 8.29, 36.15], [-1.44, 7.17, 33.36], [-3.22, 6.13, 30.28], [-1.41, 7.4, 27.1], [2.07, 5.08, 36.15], [-3.19, 10.38, 33.36], [-4.99, 9.23, 30.39], [-3.24, 10.27, 27.54], [0.32, 8.29, 36.15], [2.08, 7.17, 33.36], [0.25, 6.09, 30.5], [1.95, 7.24, 27.84], [-4.97, 5.08, 36.15], [-3.21, 3.96, 33.36], [-1.4, 9.26, 30.32], [-3.18, 4.02, 27.5], [0.3, 1.87, 36.15], [-4.96, 7.17, 33.36], [-3.17, 12.42, 30.43], [-5.09, 7.14, 27.26]], "relaxed_positions_A": [[0.34, 5.27, 7.05], [-5.6, 6.94, 7.7], [0.41, 2.44, 7.56], [3.28, 6.35, 8.48], [0.43, 4.02, 8.03], [-2.74, 8.15, 8.73], [1.71, 4.19, 9.05], [-4.49, 7.51, 9.26], [-0.94, 3.98, 9.03], [-3.94, 11.44, 9.34], [-4.94, 7.82, 10.78], [0.55, 2.02, 10.76], [-4.05, 11.81, 10.91], [-3.81, 8.9, 11.3], [1.37, 4.83, 11.75], [-0.55, 2.44, 11.91], [-4.92, 6.61, 11.86], [-0.18, 3.92, 12.41], [-1.27, 5.7, 12.62], [-2.24, 7.7, 13.04], [2.35, 5.03, 13.54], [-3.91, 7.04, 13.96], [-4.99, 8.81, 14.17], [-0.29, 6.12, 14.63], [-4.68, 10.3, 14.69], [0.48, 1.47, 14.81], [-3.21, 10.32, 15.41], [-2.83, 7.26, 15.73], [1.17, 4.26, 15.77], [-0.3, 4.98, 15.79], [-3.14, 7.79, 17.22], [-4.6, 8.5, 17.24], [-0.61, 5.51, 17.28], [-0.22, 2.44, 17.6], [-3.91, 11.3, 18.2], [1.25, 2.46, 18.31], [-3.14, 6.64, 18.38], [1.56, 3.95, 18.84], [0.48, 5.73, 19.05], [-5.78, 7.73, 19.47], [-1.19, 5.06, 19.97], [-2.16, 7.07, 20.38], [-3.26, 8.83, 20.58], [1.47, 6.16, 21.03], [-2.96, 10.32, 21.11], [-4.83, 7.92, 21.26], [0.25, 3.98, 21.91], [-6.35, 7.37, 22.3], [-4.15, 10.68, 22.17], [1.45, 5.05, 22.23], [0.46, 1.38, 23.84], [-2.83, 8.51, 23.53], [1.22, 5.68, 23.69], [-5.41, 8.92, 24.22], [-0.09, 5.29, 25.16], [-3.86, 9.05, 24.66], [-6.44, 6.73, 25.07], [-3.52, 10.57, 25.02], [2.32, 5.66, 25.44], [-3.55, 8.31, 26.1], [-4.95, 5.27, 7.05], [-0.32, 6.94, 7.7], [-1.33, 8.87, 7.56], [-2.0, 6.35, 8.48], [-1.31, 10.44, 8.03], [-0.99, 1.72, 8.73], [-3.57, 4.19, 9.05], [0.79, 7.51, 9.26], [-2.69, 10.4, 9.03], [-2.2, 5.01, 9.34], [0.34, 7.82, 10.78], [-1.19, 8.44, 10.76], [-2.31, 5.38, 10.91], [-2.07, 2.47, 11.3], [-3.91, 4.83, 11.75], [-2.3, 8.87, 11.91], [0.37, 6.61, 11.86], [-1.93, 10.35, 12.41], [-3.01, 12.12, 12.62], [-0.5, 1.28, 13.04], [-2.93, 5.03, 13.54], [1.38, 7.04, 13.96], [0.29, 8.81, 14.17], [-5.57, 6.12, 14.63], [-2.94, 3.88, 14.69], [-1.27, 7.89, 14.81], [-1.47, 3.9, 15.41], [2.46, 7.26, 15.73], [-4.11, 4.26, 15.77], [-2.04, 11.4, 15.79], [-1.39, 1.36, 17.22], [0.68, 8.5, 17.24], [-5.89, 5.51, 17.28], [-1.96, 8.87, 17.6], [-2.16, 4.87, 18.2], [-0.49, 8.89, 18.31], [2.14, 6.64, 18.38], [-3.72, 3.95, 18.84], [-4.81, 5.73, 19.05], [-0.5, 7.73, 19.47], [-2.93, 11.49, 19.97], [-0.42, 0.64, 20.38], [-1.45, 2.42, 20.63], [-3.86, 6.15, 20.99], [-1.18, 3.93, 21.14], [0.52, 7.94, 21.19], [-1.48, 10.33, 21.8], [-1.03, 7.27, 22.09], [-2.4, 4.28, 22.17], [-3.87, 5.01, 22.16], [-1.33, 7.88, 23.54], [-1.06, 1.96, 24.02], [-4.16, 5.63, 23.6], [-0.13, 8.94, 23.92], [-5.27, 4.94, 25.16], [-2.31, 2.59, 24.84], [-1.38, 6.81, 24.77], [-1.86, 4.08, 25.29], [-3.04, 5.75, 25.23], [0.77, 8.34, 26.27], [-1.59, 5.17, 36.22], [0.17, 4.04, 33.44], [-1.49, 2.83, 30.58], [0.3, 4.15, 27.86], [-3.34, 8.38, 36.22], [-1.58, 7.26, 33.44], [-3.24, 6.11, 30.43], [-1.42, 7.42, 27.1], [1.93, 5.17, 36.22], [-3.33, 10.47, 33.44], [-5.01, 9.17, 30.47], [-3.32, 10.25, 27.57], [0.18, 8.38, 36.22], [1.95, 7.26, 33.44], [0.2, 6.05, 30.57], [1.96, 7.2, 27.93], [-5.11, 5.17, 36.22], [-3.35, 4.04, 33.44], [-1.43, 9.23, 30.44], [-3.19, 4.0, 27.57], [0.16, 1.95, 36.22], [-5.1, 7.26, 33.44], [-3.21, 12.36, 30.54], [-5.16, 7.06, 27.27]], "largest_force_eV_per_A": 0.067}, "run_times": ["structure search with the learned potential PET-MAD and D3 (144 atoms): 518 s on 16 vCPUs (AMD EPYC).", "r²SCAN+rVV10 potentials and edges of a bulk crystal in our DFT code (20 atoms): 7 s on 16 vCPUs (AMD EPYC).", "HSE06 band edges of a bulk crystal in our DFT code (20 atoms): 13 s on 16 vCPUs (AMD EPYC).", "r²SCAN+rVV10 relaxation of a slab in our DFT code, 2 runs (120 to 144 atoms): 51 to 721 s each on 16 vCPUs (AMD EPYC, Intel Xeon).", "r²SCAN+rVV10 single point of a slab in our DFT code, 2 runs (120 to 144 atoms): 256 to 268 s each on 16 vCPUs (AMD EPYC, Intel Xeon).", "r²SCAN+rVV10 relaxation of a slab in our DFT code (24 atoms): 77 s on 16 vCPUs (AMD EPYC).", "r²SCAN+rVV10 single point of a slab in our DFT code (24 atoms): 61 s on 16 vCPUs (AMD EPYC)."]}